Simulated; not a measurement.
{"title": "Ordered monolayers of R–COOH (R = biphenyl-4-yl) on bare Au(111)", "method": "Plane-wave PAW DFT in VASP 6.6.1, at 0 K with no vibrations. rev-vdW-DF2 relaxed the structures, and r²SCAN+rVV10, optB88-vdW and BEEF-vdW are single points on those. The three vdW-DFs use VASP's recommended PAW datasets at 500 eV, and r²SCAN+rVV10 harder ones at 600 eV. The single points have real-space projectors, a dipole correction and on a metal a finer mesh of k-points than the relaxations. Smearing is Gaussian, of 0.15 eV on a metal and otherwise 0.03, and energies are extrapolated to none. At each density, rigid molecules with extended chains were packed from random starts, the learned potential PET-MAD-S with D3 relaxed and varied the best of those, and DFT relaxed the lowest few. The free molecule is the lowest of up to four conformers, with its chain extended.", "known_errors": "This kind of calculation missed our marks against measured monolayers, each of which was compared at its measured density, or else at the one with the lowest energy per molecule. For 33 layers the change of work function was off by 0.5 to 0.6 eV (69 to 87%, by the functional), mostly too negative, which is about as poor as guessing one value. Only 8 of those were measured from a clean face, and there rev-vdW-DF2 was off by 0.4 eV (56%). The tilts of 22 were off by 23° (109%), mostly too large. The thicknesses of 13 were off by 18%, and the densities of 18 by 19%, both mostly too small. The energies are unchecked. A second, harder search of 55 random layers found a packing over 0.1 eV lower for 3 of them, by up to 0.3 eV (16%). It moved their changes of work function, which depend strongly on the packing, by about 0.14 eV (12%) on average, and by up to 1.6 eV. Finer k-points moved 16 layers' energies by at most 0.02 eV (0.3% on average). The layer is a perfect crystal with at most three molecules in its cell, on a flat face. So small a cell can space the heads unevenly, which overstates a layer's crowding. A real layer has disordered chains, domains and pinholes, and may rebuild the face, as thiolates do on Cu, Ag and Au by binding adatoms. The search started from the stated form of the head, with acidic protons free to move, so another form may be lower. No barrier to forming the layer, or to its falling apart, was calculated. The energies leave out the entropy that a gas loses on binding, and any solvent, so they don't by themselves say which density forms. ", "face": {"name": "bare Au(111)", "made": "The slab was cut from the bulk crystal, with 4 atomic layers. The lowest 2 are held at the bulk's places. It keeps the lattice constants of r²SCAN+rVV10, and was relaxed again in each layer's own cell.", "caveat": "The slab lacks the real face's herringbone reconstruction."}, "molecule": {"formula": "C₁₃H₁₀O₂", "smiles": "OC(=O)c1ccc(cc1)c1ccccc1", "R": "biphenyl-4-yl"}, "equation": "R–COOH → RCOO* + ½ H₂", "notation": "* marks what is on the face, and a negative energy is downhill from the clean face and the gas. A tilt is from the face's normal, and the thickness runs from the clean face's highest atom to each molecule's highest, both other than H, and is averaged over the cell's molecules. The change of work function is that of the vacuum level over the face, against that under the slab.", "layers": [{"molecules_per_nm²": 4.58, "area_per_molecule_Å²": 21.8, "molecules_in_the_cell": 2, "k_points": "6×7", "energy_of_the_equation_per_molecule_eV": {"rev-vdW-DF2": -0.42, "r²SCAN+rVV10": -0.55, "optB88-vdW": -0.77, "BEEF-vdW": 0.02}, "energy_per_area_in_rev-vdW-DF2_eV_per_nm²": -1.9, "change_of_work_function_eV": {"rev-vdW-DF2": -1.17, "r²SCAN+rVV10": -1.05, "optB88-vdW": -1.13, "BEEF-vdW": -0.93}, "work_function_of_the_clean_slab_eV": {"rev-vdW-DF2": 5.48, "r²SCAN+rVV10": 5.28, "optB88-vdW": 5.49, "BEEF-vdW": 5.37}, "tilt_of_each_tail_degrees": [9, 12], "thickness_Å": 11.2, "each_molecule's_bonds_to_the_face_Å": ["O–Au 2.20, O–Au 2.24", "O–Au 2.26, O–Au 2.26"], "packings_relaxed_with_the_potential": 80, "DFT's_other_packings_above_it_eV_per_molecule": [0.04, 0.04]}, {"molecules_per_nm²": 3.92, "area_per_molecule_Å²": 25.5, "molecules_in_the_cell": 2, "k_points": "6×6", "energy_of_the_equation_per_molecule_eV": {"rev-vdW-DF2": -0.3, "r²SCAN+rVV10": -0.42, "optB88-vdW": -0.6, "BEEF-vdW": 0.09}, "energy_per_area_in_rev-vdW-DF2_eV_per_nm²": -1.2, "change_of_work_function_eV": {"rev-vdW-DF2": -1.13, "r²SCAN+rVV10": -1.01, "optB88-vdW": -1.09, "BEEF-vdW": -0.89}, "work_function_of_the_clean_slab_eV": {"rev-vdW-DF2": 5.5, "r²SCAN+rVV10": 5.3, "optB88-vdW": 5.51, "BEEF-vdW": 5.39}, "tilt_of_each_tail_degrees": [20, 14], "thickness_Å": 10.9, "each_molecule's_bonds_to_the_face_Å": ["O–Au 2.24, O–Au 2.25", "O–Au 2.22, O–Au 2.24"], "packings_relaxed_with_the_potential": 80, "DFT's_other_packings_above_it_eV_per_molecule": [0.02, 0.02]}, {"molecules_per_nm²": 3.43, "area_per_molecule_Å²": 29.1, "molecules_in_the_cell": 1, "k_points": "8×8", "energy_of_the_equation_per_molecule_eV": {"rev-vdW-DF2": -0.29, "r²SCAN+rVV10": -0.44, "optB88-vdW": -0.6, "BEEF-vdW": 0.18}, "energy_per_area_in_rev-vdW-DF2_eV_per_nm²": -1.0, "change_of_work_function_eV": {"rev-vdW-DF2": -0.65, "r²SCAN+rVV10": -0.53, "optB88-vdW": -0.61, "BEEF-vdW": -0.44}, "work_function_of_the_clean_slab_eV": {"rev-vdW-DF2": 5.47, "r²SCAN+rVV10": 5.28, "optB88-vdW": 5.49, "BEEF-vdW": 5.37}, "tilt_of_each_tail_degrees": [44], "thickness_Å": 8.9, "each_molecule's_bonds_to_the_face_Å": ["O–Au 2.25, O–Au 2.26"], "packings_relaxed_with_the_potential": 78, "DFT's_other_packings_above_it_eV_per_molecule": [0.0, 0.08]}], "between_the_densities": {"molecules_per_nm²_with_the_lowest_energy_per_molecule": {"rev-vdW-DF2": 4.58, "r²SCAN+rVV10": 4.58, "optB88-vdW": 4.58, "BEEF-vdW": 4.58}, "one_density_is_within_0.05_eV_of_the_lowest_in_every_method": true, "energy_of_each_added_molecule_eV": {"from 3.43 to 3.92 per nm²": {"rev-vdW-DF2": -0.4, "r²SCAN+rVV10": -0.3, "optB88-vdW": -0.6, "BEEF-vdW": -0.6}, "from 3.92 to 4.58 per nm²": {"rev-vdW-DF2": -1.2, "r²SCAN+rVV10": -1.4, "optB88-vdW": -1.8, "BEEF-vdW": -0.4}}, "note": "An added molecule's energy is a small difference between two layers, which magnifies their errors several times."}, "structure_of_one_layer": {"molecules_per_nm²": 4.58, "cell_Å": [[5.799, 5.022, 0.0], [-2.899, 5.022, 0.0], [0.0, 0.0, 36.0]], "atoms_Å": ["Au 0.00 1.67 1.00 held", "Au -1.45 5.86 3.37 held", "Au -0.04 5.04 5.77", "Au 1.45 4.24 8.08", "Au 1.45 4.18 1.00 held", "Au 2.90 3.35 3.37 held", "Au 1.44 7.54 5.74", "Au 2.90 6.74 8.17", "Au 2.90 6.70 1.00 held", "Au 4.35 5.86 3.37 held", "Au 5.78 5.06 5.73", "Au -1.45 4.29 8.17", "Au -1.45 4.18 1.00 held", "Au 0.00 3.35 3.37 held", "Au 1.45 2.52 5.76", "Au 0.04 6.79 8.16", "Au 0.00 6.70 1.00 held", "Au 1.45 5.86 3.37 held", "Au 2.89 5.06 5.71", "Au 4.34 4.25 8.05", "Au 4.35 4.18 1.00 held", "Au 2.90 8.37 3.37 held", "Au 4.32 7.56 5.83", "Au 0.02 1.76 8.13", "O 0.97 -0.57 10.35", "C 0.46 0.47 10.88", "O 0.10 1.55 10.31", "C 0.24 0.41 12.36", "C -0.08 1.58 13.07", "C -0.28 1.52 14.45", "C -0.17 0.30 15.15", "C 0.13 -0.86 14.41", "C 0.34 -0.81 13.04", "C -0.37 0.24 16.61", "C -1.40 0.96 17.23", "C -1.61 0.88 18.60", "C -0.77 0.08 19.39", "C 0.26 -0.64 18.79", "C 0.46 -0.56 17.41", "H -0.15 2.52 12.54", "H -0.49 2.44 15.00", "H 0.16 -1.83 14.92", "H 0.56 -1.72 12.47", "H -2.08 1.56 16.62", "H -2.43 1.42 19.06", "H -0.94 0.01 20.47", "H 0.94 -1.25 19.40", "H 1.30 -1.10 16.96", "O 5.49 1.19 10.35", "C 4.37 1.42 10.93", "O 3.30 1.86 10.39", "C 4.30 1.13 12.39", "C 3.29 1.72 13.16", "C 3.20 1.46 14.52", "C 4.10 0.57 15.15", "C 5.10 -0.03 14.37", "C 5.21 0.26 13.01", "C 3.97 0.30 16.60", "C 4.09 -1.01 17.10", "C 3.95 -1.26 18.47", "C 3.70 -0.21 19.35", "C 3.58 1.09 18.87", "C 3.71 1.35 17.50", "H 2.57 2.38 12.67", "H 2.39 1.90 15.10", "H 5.82 -0.71 14.83", "H 6.01 -0.19 12.41", "H 4.26 -1.83 16.41", "H 4.01 -2.29 18.83", "H 3.59 -0.41 20.42", "H 3.40 1.92 19.55", "H 3.64 2.38 17.13"]}, "run_times": ["rev-vdW-DF2 relaxation of a molecule in VASP, with the learned potential PET-MAD-S choosing the steps, 2 runs (25 atoms): 323 to 347 s each on 32 vCPUs (AMD EPYC).", "single points of a molecule in VASP, in rev-vdW-DF2, optB88-vdW, BEEF-vdW (25 atoms): 504 s on 32 vCPUs (AMD EPYC).", "single points of a molecule in VASP, in r²SCAN+rVV10 (25 atoms): 459 s on 32 vCPUs (AMD EPYC).", "rev-vdW-DF2 relaxation of a molecule in VASP, with the learned potential PET-MAD-S choosing the steps (2 atoms): 160 s on 8 vCPUs (AMD EPYC).", "single points of a molecule in VASP, in rev-vdW-DF2, optB88-vdW, BEEF-vdW (2 atoms): 206 s on 8 vCPUs (AMD EPYC).", "single points of a molecule in VASP, in r²SCAN+rVV10 (2 atoms): 183 s on 8 vCPUs (AMD EPYC).", "search over packings with the learned potential PET-MAD-S and D3, 2 runs (72 to 76 atoms): 300 to 376 s each on 32 vCPUs (AMD EPYC).", "rev-vdW-DF2 relaxation in VASP, with the learned potential PET-MAD-S choosing the steps, 6 runs (72 to 76 atoms): 877 to 1,988 s each on 32 vCPUs (AMD EPYC, Intel Xeon).", "rev-vdW-DF2 relaxation in VASP, with the learned potential PET-MAD-S choosing the steps, 12 runs (16 to 40 atoms): 482 to 1,427 s each on 16 vCPUs (AMD EPYC).", "single points in VASP, in rev-vdW-DF2, optB88-vdW, BEEF-vdW, 4 runs (72 to 76 atoms): 1,418 to 2,365 s each on 32 vCPUs (AMD EPYC, Intel Xeon).", "single points in VASP, in rev-vdW-DF2, optB88-vdW, BEEF-vdW, 8 runs (16 to 40 atoms): 1,327 to 2,278 s each on 16 vCPUs (AMD EPYC).", "single points in VASP, in r²SCAN+rVV10, 6 runs (16 to 76 atoms): 2,018 to 4,742 s each on 32 vCPUs (AMD EPYC, Intel Xeon).", "single points in VASP, in rev-vdW-DF2, with spin, 2 runs (72 to 76 atoms): 568 to 672 s each on 32 vCPUs (AMD EPYC, Intel Xeon).", "search over packings with the learned potential PET-MAD-S and D3 (40 atoms): 207 s on 16 vCPUs (Intel Xeon).", "single points in VASP, in rev-vdW-DF2, with spin (40 atoms): 772 s on 16 vCPUs (AMD EPYC)."]}